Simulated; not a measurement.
{"subject": "Diffusion of O along the Σ7 (321)[-111] symmetric tilt boundary of Mo (bcc)", "series": ["Solutes and the host's own atoms diffusing along the Σ7 (321)[-111] symmetric tilt boundary of Mo (bcc), in which the moving element changes", "Diffusion of O along grain boundaries of Mo (bcc), in which the boundary changes", "Diffusion of O along the Σ7 (321)[-111] symmetric tilt boundary of metals, in which the host changes"], "method": "Plane-wave PAW r²SCAN, at a cutoff of 540 eV, with no spin–orbit coupling, zero-point energy, tunnelling or entropy. The periodic cell has 150 sites and one defect, 9.3 Å from its images. Its size is fixed, as are the atoms at its second boundary, 12.9 Å away. The perfect crystal's cell has 128 sites, and meshes that are about as dense. A learned potential proposed the defect's forms and the hops between them, some of several atoms at once, within about 4.5 Å of the boundary. An optimiser of ours then relaxed on r²SCAN's forces the forms that might be lowest, and the forms and saddles of the lowest routes, aiming at 0.03 eV/Å, on 4 k-points and with a Gaussian smearing of 0.25 eV. Those runs had no spin. Hops in which atoms pass from site to site in a ring round the cell were left out. Each relaxed hop was traced from end to end, in steps that move no atom by more than about 1 Å, so a short one may have no points but its ends and its top. No frequencies were calculated. Each energy is a single point on 26 k-points, with a search for lower electronic states, extrapolated from a smearing of 0.15 eV. There the program solves a few k-points and interpolates to the rest, and the search's trials take a coarser mesh. The other methods are such single points on r²SCAN's deciding structures, on 26 k-points, scaled to their own volume of Mo: PBEsol (510 eV, lengths × 0.9932) and RPBE (510 eV, lengths × 1.008). Lengths, charges and moments are r²SCAN's. A route is a chain of hops that carries O on without end, at least partly along the named direction, and its migration barrier is its highest point over that defect's lowest form. Each activation energy counts from the lowest state in its own cell, so where the boundary binds the mover it can have a higher one than the crystal and still carry more. An activation energy adds the cost of forming that defect from the lowest state of O in the same cell, with the host's atoms taken from or given to the perfect crystal. O was made to travel only as an interstitial.", "known_errors": "In random cases without a gap, a second search, twice as hard and on another potential, changed the easiest direction's value by 0.03 eV on average (2% of the mean value), and by over 0.1 eV in 4 of 32, and the other direction's by 0.02 eV on average (1% of the mean value), and by over 0.1 eV in 3 of 32. In tests, mostly of metals' grain boundaries, a new search in a cell of about twice the area changed the easiest direction's value by 0.15 eV on average (8% of the mean value), and by over 0.1 eV in 7 of 12, and the other direction's by 0.13 eV on average (6% of the mean value), and by over 0.1 eV in 3 of 11. One ordered boundary or interface at 0 K isn't a real one, which is more disordered and has many routes.", "lab_check": "This sort missed its lab check, of activation energies in metals. Differences between guests in one metal were off by 0.41 eV, or 148% of their measured size. Differences between metals' self-diffusion were off by 0.50 eV, or 54% of their measured size. Most guests' measurements are of the triple product, which includes segregation, and were compared with the route's top over the guest in the perfect crystal. The median of three of our higher-energy boundaries stood for a polycrystal. Each was taken in its easiest direction, though a real polycrystal needs the harder ones too.", "clean_boundary": {"method": "r²SCAN", "crystal": "bcc", "sigma": 7, "disorientation_deg": 38.21, "energy_J_m2": 1.988, "excess_volume_A": 0.24, "work_of_separation_J_m2": 4.53, "roomiest_hole_radius_A": 2.08, "roomiest_hole_radius_in_the_bulk_A": 1.76, "repeat_in_coincidence_cells": 1, "found_by": "A search of 2,444 trials on interatomic potentials, ranked by the learned PET-MAD, varied the grains' slide, the boundary's number of atoms and its repeat, at the crystal's composition. r²SCAN relaxed the lowest candidates, and this is the lowest of those that ended soundly, or the simplest that ties with it."}, "doubts": ["Some of these results are doubtful; see the notes after them."], "in_the_perfect_crystal": [{"defect": "O on a site", "searched": {"PET-MAD": {"starts": 5, "forms": 1}, "r²SCAN": {"forms": 1}}, "forms": [{"form": "A", "O": {"neighbours_A": {"Mo": [2.03, 2.18, 2.19, 2.19, 2.19]}, "next_atom_beyond_those_A": 3.43, "Voronoi_volume_A3": 13.4, "from_the_nearest_Mo_site_A": 1.3, "Bader_charge_e": -1.2}, "over_the_lowest_form_eV": {"r²SCAN": 0.0}}], "lowest_form_over_the_lowest_state_of_O_here_eV": {"r²SCAN": 0.33, "PBEsol": 0.28, "RPBE": 0.25}}, {"defect": "O as an interstitial", "searched": {"PET-MAD": {"starts": 22, "forms": 2, "paths": 24}, "r²SCAN": {"forms": 1, "paths": 1, "further_tops_looked_at": 3}}, "forms": [{"form": "A", "O": {"neighbours_A": {"Mo": [1.93, 1.93, 2.19, 2.22, 2.27, 2.31]}, "next_atom_beyond_those_A": 3.49, "Voronoi_volume_A3": 9.8, "Bader_charge_e": -1.29}, "over_the_lowest_form_eV": {"r²SCAN": 0.02}}], "lowest_form_over_the_lowest_state_of_O_here_eV": {"r²SCAN": 0.0, "PBEsol": 0.0, "RPBE": 0.0}, "main_hops": [{"hop": 1, "between_forms": ["A", "A"], "atoms_that_move_A": [["O", 1.63]], "O_at_the_top": {"neighbours_A": {"Mo": [1.95, 1.96, 1.97, 1.97]}, "next_atom_beyond_those_A": 2.86, "Voronoi_volume_A3": 10.2, "Bader_charge_e": -1.24}, "top_over_its_two_ends_eV": {"r²SCAN": [-0.02, -0.02]}, "top_over_the_lowest_form_eV": {"r²SCAN": 0.0}}], "lowest_route_in_any_direction": {"hops_in_a_repeat": 2, "repeat_A": 3.15, "highest_hop": 1, "migration_barrier_eV": {"r²SCAN": 0.02, "PBEsol": 0.07, "RPBE": 0.1}}}], "at_the_boundary": [{"defect": "O on a site", "searched": {"PET-MAD": {"starts": 26, "forms": 11}, "r²SCAN": {"forms": 2}}, "forms": [{"form": "A", "O": {"height_A": 0.6, "neighbours_A": {"Mo": [2.03, 2.1, 2.16, 2.21, 2.32]}, "next_atom_beyond_those_A": 3.45, "Voronoi_volume_A3": 13.0, "from_the_nearest_Mo_site_A": 1.23, "Bader_charge_e": -1.23}, "over_the_lowest_form_eV": {"r²SCAN": 0.0}}], "lowest_form_over_the_lowest_state_of_O_here_eV": {"r²SCAN": 0.68, "PBEsol": 0.68, "RPBE": 0.65}}, {"defect": "O as an interstitial", "searched": {"PET-MAD": {"starts": 131, "forms": 60, "paths": 411}, "r²SCAN": {"forms": 7, "paths": 7, "further_tops_looked_at": 7}}, "forms": [{"form": "A", "O": {"height_A": 0.44, "neighbours_A": {"Mo": [2.05, 2.07, 2.08, 2.1]}, "next_atom_beyond_those_A": 2.79, "Voronoi_volume_A3": 12.1, "Bader_charge_e": -1.23}, "over_the_lowest_form_eV": {"r²SCAN": 0.0}}, {"form": "B", "O": {"height_A": 0.47, "neighbours_A": {"Mo": [2.02, 2.03, 2.06, 2.23, 2.45]}, "next_atom_beyond_those_A": 3.27, "Voronoi_volume_A3": 12.4, "Bader_charge_e": -1.23}, "over_the_lowest_form_eV": {"r²SCAN": 0.08}}, {"form": "C", "O": {"height_A": 0.81, "neighbours_A": {"Mo": [2.07, 2.08, 2.09, 2.12, 2.2]}, "next_atom_beyond_those_A": 3.11, "Voronoi_volume_A3": 11.8, "Bader_charge_e": -1.23}, "over_the_lowest_form_eV": {"r²SCAN": 0.12}}, {"form": "D", "O": {"height_A": 0.99, "neighbours_A": {"Mo": [2.06, 2.07, 2.11, 2.16, 2.34]}, "next_atom_beyond_those_A": 3.03, "Voronoi_volume_A3": 11.8, "Bader_charge_e": -1.24}, "over_the_lowest_form_eV": {"r²SCAN": 0.17}}, {"form": "E", "O": {"height_A": 0.63, "neighbours_A": {"Mo": [2.03, 2.06, 2.07, 2.12, 2.14, 2.52]}, "next_atom_beyond_those_A": 3.16, "Voronoi_volume_A3": 10.0, "Bader_charge_e": -1.28}, "over_the_lowest_form_eV": {"r²SCAN": 0.55}}, {"form": "F", "O": {"height_A": 1.01, "neighbours_A": {"Mo": [1.96, 1.99, 2.08, 2.15, 2.4]}, "next_atom_beyond_those_A": 3.07, "Voronoi_volume_A3": 11.5, "Bader_charge_e": -1.25}, "over_the_lowest_form_eV": {"r²SCAN": 0.81}}, {"form": "G", "O": {"height_A": 1.4, "neighbours_A": {"Mo": [1.94, 1.96, 2.03, 2.16, 2.21]}, "next_atom_beyond_those_A": 2.89, "Voronoi_volume_A3": 10.2, "Bader_charge_e": -1.25}, "over_the_lowest_form_eV": {"r²SCAN": 1.84}}], "lowest_form_over_the_lowest_state_of_O_here_eV": {"r²SCAN": 0.0, "PBEsol": 0.0, "RPBE": 0.0}, "main_hops": [{"hop": 1, "between_forms": ["D", "A"], "atoms_that_move_A": [["O", 0.96]], "O_at_the_top": {"height_A": 0.76, "neighbours_A": {"Mo": [2.06, 2.06, 2.08, 2.37, 2.51, 2.58]}, "next_atom_beyond_those_A": 3.05, "Voronoi_volume_A3": 11.9, "Bader_charge_e": -1.25}, "top_over_its_two_ends_eV": {"r²SCAN": [0.13, 0.31]}, "top_over_the_lowest_form_eV": {"r²SCAN": 0.31}}, {"hop": 2, "between_forms": ["A", "D"], "atoms_that_move_A": [["O", 2.04]], "O_at_the_top": {"height_A": 0.9, "neighbours_A": {"Mo": [2.02, 2.03, 2.07, 2.24, 2.53]}, "next_atom_beyond_those_A": 3.07, "Voronoi_volume_A3": 12.4, "Bader_charge_e": -1.23}, "top_over_its_two_ends_eV": {"r²SCAN": [0.52, 0.35]}, "top_over_the_lowest_form_eV": {"r²SCAN": 0.52}}, {"hop": 3, "between_forms": ["E", "B"], "atoms_that_move_A": [["O", 1.79]], "O_at_the_top": {"height_A": 0.55, "neighbours_A": {"Mo": [2.02, 2.03, 2.11, 2.27, 2.34, 2.52]}, "next_atom_beyond_those_A": 3.11, "Voronoi_volume_A3": 11.0, "Bader_charge_e": -1.26}, "top_over_its_two_ends_eV": {"r²SCAN": [0.44, 0.91]}, "top_over_the_lowest_form_eV": {"r²SCAN": 0.99}}, {"hop": 4, "between_forms": ["F", "C"], "atoms_that_move_A": [["O", 2.26]], "O_at_the_top": {"height_A": 0.49, "neighbours_A": {"Mo": [1.95, 1.99, 2.1, 2.45, 2.47, 2.52]}, "next_atom_beyond_those_A": 3.42, "Voronoi_volume_A3": 11.7, "Bader_charge_e": -1.25}, "top_over_its_two_ends_eV": {"r²SCAN": [0.3, 0.98]}, "top_over_the_lowest_form_eV": {"r²SCAN": 1.1}}, {"hop": 5, "between_forms": ["G", "E"], "atoms_that_move_A": [["O", 1.95]], "O_at_the_top": {"height_A": 1.08, "neighbours_A": {"Mo": [1.94, 1.96, 2.12, 2.3, 2.31, 2.41]}, "next_atom_beyond_those_A": 3.07, "Voronoi_volume_A3": 10.2, "Bader_charge_e": -1.26}, "top_over_its_two_ends_eV": {"r²SCAN": [0.1, 1.39]}, "top_over_the_lowest_form_eV": {"r²SCAN": 1.94}}, {"hop": 6, "between_forms": ["G", "F"], "atoms_that_move_A": [["O", 2.0], ["Mo", 0.81]], "O_at_the_top": {"height_A": 1.33, "neighbours_A": {"Mo": [1.95, 1.95, 2.0, 2.03]}, "next_atom_beyond_those_A": 2.75, "Voronoi_volume_A3": 10.8, "Bader_charge_e": -1.24}, "top_over_its_two_ends_eV": {"r²SCAN": [0.68, 1.71]}, "top_over_the_lowest_form_eV": {"r²SCAN": 2.52}}], "lowest_route_along_[-111]": {"hops_in_a_repeat": 2, "repeat_A": {"[-111]": 2.73, "[1-45]": 0.0}, "highest_hop": 2, "migration_barrier_eV": {"r²SCAN": 0.52, "PBEsol": 0.52, "RPBE": 0.47}}, "lowest_route_along_[1-45]": {"hops_in_a_repeat": 5, "repeat_A": {"[-111]": 1.82, "[1-45]": 6.81}, "highest_hop": 6, "migration_barrier_eV": {"r²SCAN": 2.52, "PBEsol": 2.52, "RPBE": 2.35}}}], "result": {"in the perfect crystal": {"carried_in_r²SCAN_by": "O as an interstitial", "activation_energy_eV": {"r²SCAN": 0.02, "PBEsol": 0.07, "RPBE": 0.1}}, "along [-111]": {"carried_in_r²SCAN_by": "O as an interstitial", "activation_energy_eV": {"r²SCAN": 0.52, "PBEsol": 0.52, "RPBE": 0.47}}, "along [1-45]": {"carried_in_r²SCAN_by": "O as an interstitial", "activation_energy_eV": {"r²SCAN": 2.52, "PBEsol": 2.52, "RPBE": 2.35}}, "segregation_energy_eV_negative_if_bound": {"r²SCAN": -2.41, "PBEsol": -2.36, "RPBE": -2.23}, "easiest_top_over_the_lowest_state_in_the_perfect_crystal_eV": {"r²SCAN": -1.89, "PBEsol": -1.84, "RPBE": -1.76}, "easiest_direction_less_the_perfect_crystal_eV": {"r²SCAN": 0.49, "PBEsol": 0.45, "RPBE": 0.37}, "agreement": "The methods agree on the sign. In r²SCAN, PBEsol and RPBE the activation energy is higher along the boundary. They span 0.12 eV, or 24% of the largest.", "with_the_segregation_energy_counted": {"about": "That difference plus the segregation energy is the change in the activation energy of the flux of O, while it's dilute and in equilibrium with the perfect crystal. A strongly bound one soon fills its sites, and then gains less.", "easiest_direction_less_the_perfect_crystal_eV": {"r²SCAN": -1.92, "PBEsol": -1.92, "RPBE": -1.86}, "agreement": "The methods agree on the sign. In r²SCAN, PBEsol and RPBE that flux has a lower activation energy along the boundary. They span 0.06 eV, or 3% of the largest."}, "log10_rates": {"about": "The common logarithm of (kT/h) exp(−E/kT), per second, with that activation energy as E. The prefactor is assumed, and entropies and correlation are left out, so it may be off by a few powers of ten.", "at_100_C": {"easiest direction": {"r²SCAN": 5.9, "PBEsol": 5.9, "RPBE": 6.5, "spread": 0.6}, "perfect crystal": {"r²SCAN": 12.6, "PBEsol": 11.9, "RPBE": 11.5, "spread": 1.1}}, "at_400_C": {"easiest direction": {"r²SCAN": 9.3, "PBEsol": 9.3, "RPBE": 9.6, "spread": 0.3}, "perfect crystal": {"r²SCAN": 13.0, "PBEsol": 12.6, "RPBE": 12.4, "spread": 0.6}}}}, "structures": {"of": "O as an interstitial, at the boundary, relaxed in r²SCAN", "cell_A": [[7.2764, 6.8065, 0.0], [-6.3669, 6.8065, 0.0], [0.0, 0.0, 25.7458]], "boundary_at_z_A": 12.87, "symbols": "Mo Mo Mo Mo Mo Mo Mo Mo Mo Mo Mo Mo Mo Mo Mo Mo Mo Mo Mo Mo Mo Mo Mo Mo Mo Mo Mo Mo Mo Mo Mo Mo Mo Mo Mo Mo Mo Mo Mo Mo Mo Mo Mo Mo Mo Mo Mo Mo Mo Mo Mo Mo Mo Mo Mo Mo Mo Mo Mo Mo Mo Mo Mo Mo Mo Mo Mo Mo Mo Mo Mo Mo Mo Mo Mo Mo Mo Mo Mo Mo Mo Mo Mo Mo Mo Mo Mo Mo Mo Mo Mo Mo Mo Mo Mo Mo Mo Mo Mo Mo Mo Mo Mo Mo Mo Mo Mo Mo Mo Mo Mo Mo Mo Mo Mo Mo Mo Mo Mo Mo Mo Mo Mo Mo Mo Mo Mo Mo Mo Mo Mo Mo Mo Mo Mo Mo Mo Mo Mo Mo Mo Mo Mo Mo Mo Mo Mo Mo Mo Mo O", "lowest_form_A": [[-1.8, 7.96, 0.54], [-2.78, 10.48, 0.94], [-3.6, 8.12, 23.96], [-3.68, 12.5, 25.0], [1.83, 1.16, 0.54], [0.86, 3.67, 0.94], [0.04, 1.31, 23.96], [-0.04, 5.7, 25.0], [0.92, 7.96, 0.54], [-0.05, 10.48, 0.94], [-0.87, 8.12, 23.96], [-0.95, 12.5, 25.0], [3.65, 7.96, 0.54], [2.68, 10.48, 0.94], [1.86, 8.12, 23.96], [1.78, 12.5, 25.0], [6.38, 7.96, 0.54], [5.41, 10.48, 0.94], [4.58, 8.12, 23.96], [4.51, 12.5, 25.0], [-3.64, 12.81, 2.04], [-3.65, 8.49, 2.89], [-1.82, 10.88, 3.63], [-2.74, 13.32, 4.53], [-2.74, 8.95, 5.36], [-3.63, 11.37, 6.18], [-3.64, 7.01, 7.04], [-1.82, 9.43, 7.9], [-2.72, 11.85, 8.69], [-2.71, 7.5, 9.54], [-3.61, 9.89, 10.5], [-1.84, 12.3, 11.1], [-1.77, 7.94, 12.12], [-3.67, 12.48, 13.41], [-2.72, 9.95, 13.82], [-1.84, 7.63, 14.93], [-1.84, 11.93, 15.78], [-3.65, 9.54, 16.55], [-2.73, 7.11, 17.43], [-2.73, 11.47, 18.26], [-1.82, 9.05, 19.08], [-1.82, 13.41, 19.93], [-3.64, 10.98, 20.8], [-2.73, 8.57, 21.58], [-2.74, 12.91, 22.44], [-1.83, 10.53, 23.41], [-0.01, 6.0, 2.04], [-0.01, 1.69, 2.89], [1.82, 4.07, 3.63], [0.9, 6.51, 4.53], [0.9, 2.14, 5.36], [0.0, 4.56, 6.18], [-0.0, 0.2, 7.04], [1.83, 2.62, 7.88], [0.92, 5.05, 8.67], [0.92, 0.69, 9.56], [0.06, 3.09, 10.4], [1.8, 5.51, 11.07], [1.92, 1.09, 12.09], [-0.01, 5.74, 13.43], [0.97, 3.12, 13.91], [1.8, 0.83, 14.92], [1.81, 5.12, 15.78], [-0.03, 2.74, 16.53], [0.9, 0.31, 17.43], [0.91, 4.66, 18.26], [1.81, 2.24, 19.08], [1.82, 6.61, 19.93], [0.0, 4.18, 20.8], [0.91, 1.77, 21.58], [0.9, 6.1, 22.44], [1.81, 3.72, 23.41], [-0.92, 12.8, 2.04], [-0.92, 8.49, 2.89], [0.91, 10.88, 3.63], [-0.02, 13.32, 4.53], [-0.01, 8.95, 5.36], [-0.91, 11.37, 6.18], [-0.91, 7.01, 7.03], [0.91, 9.44, 7.91], [0.01, 11.85, 8.69], [0.01, 7.5, 9.56], [-0.89, 9.89, 10.51], [0.89, 12.28, 11.09], [0.96, 7.93, 12.11], [-0.95, 12.48, 13.43], [0.01, 9.96, 13.83], [0.88, 7.63, 14.91], [0.9, 11.94, 15.78], [-0.93, 9.55, 16.52], [-0.0, 7.11, 17.42], [-0.0, 11.47, 18.26], [0.9, 9.05, 19.07], [0.91, 13.41, 19.93], [-0.91, 10.98, 20.8], [-0.0, 8.57, 21.58], [-0.01, 12.91, 22.44], [0.9, 10.53, 23.41], [1.81, 12.81, 2.04], [1.81, 8.49, 2.89], [3.64, 10.88, 3.63], [2.71, 13.32, 4.53], [2.72, 8.95, 5.36], [1.82, 11.37, 6.18], [1.82, 7.01, 7.04], [3.64, 9.44, 7.91], [2.74, 11.85, 8.69], [2.74, 7.5, 9.56], [1.84, 9.88, 10.5], [3.62, 12.28, 11.1], [3.7, 7.94, 12.12], [1.77, 12.5, 13.42], [2.72, 9.97, 13.83], [3.6, 7.62, 14.93], [3.62, 11.94, 15.79], [1.79, 9.55, 16.53], [2.72, 7.11, 17.42], [2.72, 11.47, 18.26], [3.63, 9.05, 19.08], [3.64, 13.42, 19.93], [1.82, 10.98, 20.8], [2.72, 8.57, 21.58], [2.72, 12.91, 22.44], [3.63, 10.53, 23.41], [4.54, 12.81, 2.04], [4.54, 8.49, 2.89], [6.37, 10.88, 3.63], [5.44, 13.32, 4.53], [5.44, 8.95, 5.36], [4.55, 11.37, 6.18], [4.55, 7.01, 7.04], [6.38, 9.43, 7.89], [5.47, 11.85, 8.68], [5.48, 7.51, 9.56], [4.53, 9.89, 10.44], [6.35, 12.34, 11.07], [6.42, 7.93, 12.12], [4.51, 12.5, 13.43], [5.38, 10.01, 13.92], [6.32, 7.62, 14.95], [6.35, 11.94, 15.79], [4.5, 9.55, 16.54], [5.45, 7.11, 17.42], [5.45, 11.47, 18.26], [6.36, 9.05, 19.08], [6.37, 13.41, 19.93], [4.55, 10.98, 20.8], [5.46, 8.57, 21.58], [5.45, 12.91, 22.44], [6.36, 10.53, 23.41], [-0.46, 3.14, 12.44]], "top_of_the_easiest_route_A": [[-1.8, 7.96, 0.54], [-2.78, 10.48, 0.94], [-3.6, 8.12, 23.96], [-3.68, 12.5, 25.0], [1.83, 1.16, 0.54], [0.86, 3.67, 0.94], [0.04, 1.31, 23.96], [-0.04, 5.7, 25.0], [0.92, 7.96, 0.54], [-0.05, 10.48, 0.94], [-0.87, 8.12, 23.96], [-0.95, 12.5, 25.0], [3.65, 7.96, 0.54], [2.68, 10.48, 0.94], [1.86, 8.12, 23.96], [1.78, 12.5, 25.0], [6.38, 7.96, 0.54], [5.41, 10.48, 0.94], [4.58, 8.12, 23.96], [4.51, 12.5, 25.0], [-3.65, 12.82, 2.04], [-3.66, 8.51, 2.89], [-1.83, 10.9, 3.63], [-2.76, 13.34, 4.53], [-2.75, 8.98, 5.36], [-3.66, 11.4, 6.18], [-3.66, 7.05, 7.03], [-1.84, 9.47, 7.91], [-2.73, 11.88, 8.68], [-2.75, 7.55, 9.57], [-3.64, 9.92, 10.51], [-1.85, 12.34, 11.06], [-1.76, 7.94, 12.13], [-3.65, 12.42, 13.38], [-2.64, 9.94, 13.92], [-1.82, 7.58, 14.92], [-1.81, 11.9, 15.78], [-3.63, 9.51, 16.56], [-2.71, 7.08, 17.43], [-2.71, 11.45, 18.26], [-1.81, 9.03, 19.08], [-1.81, 13.39, 19.93], [-3.62, 10.97, 20.8], [-2.72, 8.56, 21.58], [-2.73, 12.9, 22.44], [-1.82, 10.53, 23.42], [-0.02, 6.01, 2.04], [-0.02, 1.7, 2.89], [1.81, 4.09, 3.63], [0.88, 6.53, 4.53], [0.88, 2.17, 5.35], [-0.02, 4.6, 6.17], [-0.02, 0.23, 7.03], [1.8, 2.66, 7.9], [0.9, 5.09, 8.66], [0.91, 0.72, 9.52], [-0.08, 3.19, 10.37], [1.79, 5.6, 11.05], [2.01, 0.99, 12.24], [0.0, 5.66, 13.41], [0.94, 3.16, 14.0], [1.82, 0.76, 14.96], [1.83, 5.09, 15.79], [-0.0, 2.7, 16.56], [0.92, 0.27, 17.43], [0.93, 4.64, 18.27], [1.83, 2.22, 19.09], [1.83, 6.59, 19.93], [0.01, 4.16, 20.81], [0.91, 1.75, 21.58], [0.91, 6.09, 22.44], [1.81, 3.72, 23.42], [-0.92, 12.81, 2.04], [-0.93, 8.51, 2.89], [0.9, 10.9, 3.63], [-0.03, 13.34, 4.53], [-0.03, 8.98, 5.37], [-0.93, 11.4, 6.18], [-0.93, 7.04, 7.04], [0.89, 9.47, 7.91], [-0.01, 11.88, 8.68], [-0.02, 7.56, 9.55], [-0.91, 9.93, 10.52], [0.88, 12.36, 11.07], [0.96, 7.95, 12.13], [-0.92, 12.45, 13.39], [0.04, 9.92, 13.85], [0.92, 7.58, 14.93], [0.92, 11.9, 15.78], [-0.91, 9.51, 16.53], [0.02, 7.08, 17.42], [0.02, 11.44, 18.26], [0.92, 9.03, 19.08], [0.92, 13.39, 19.93], [-0.9, 10.97, 20.8], [0.01, 8.56, 21.58], [0.0, 12.9, 22.44], [0.9, 10.53, 23.42], [1.8, 12.81, 2.04], [1.8, 8.51, 2.89], [3.63, 10.9, 3.63], [2.7, 13.34, 4.53], [2.7, 8.98, 5.36], [1.8, 11.4, 6.18], [1.8, 7.04, 7.04], [3.61, 9.47, 7.9], [2.72, 11.88, 8.68], [2.72, 7.55, 9.56], [1.82, 9.92, 10.54], [3.61, 12.32, 11.07], [3.72, 7.94, 12.14], [1.8, 12.4, 13.4], [2.76, 9.91, 13.86], [3.64, 7.57, 14.93], [3.65, 11.9, 15.78], [1.82, 9.51, 16.53], [2.75, 7.08, 17.42], [2.74, 11.44, 18.26], [3.64, 9.02, 19.08], [3.65, 13.39, 19.94], [1.83, 10.97, 20.8], [2.73, 8.56, 21.58], [2.73, 12.9, 22.44], [3.63, 10.53, 23.42], [4.53, 12.82, 2.04], [4.53, 8.51, 2.89], [6.36, 10.9, 3.62], [5.43, 13.34, 4.53], [5.43, 8.97, 5.36], [4.53, 11.4, 6.17], [4.53, 7.04, 7.03], [6.33, 9.47, 7.87], [5.43, 11.9, 8.65], [5.45, 7.55, 9.55], [4.56, 9.91, 10.51], [6.33, 12.35, 11.07], [6.42, 7.92, 12.1], [4.56, 12.39, 13.41], [5.47, 9.93, 13.92], [6.37, 7.58, 14.92], [6.38, 11.9, 15.79], [4.55, 9.51, 16.52], [5.47, 7.08, 17.42], [5.47, 11.45, 18.26], [6.37, 9.03, 19.08], [6.38, 13.39, 19.94], [4.56, 10.97, 20.8], [5.46, 8.56, 21.58], [5.46, 12.9, 22.44], [6.36, 10.53, 23.42], [1.07, 2.77, 11.98]]}, "notes_on_the_results": {"doubts": ["For O as an interstitial, in the perfect crystal: its path is nearly flat, and in r²SCAN, PBEsol and RPBE the point that the search took for its top lies under its lowest form, so the energies count from that point, and the barrier is the size of their difference."]}, "run_times": ["search for forms and paths on the learned potential PET-MAD, 13 runs (128 to 151 atoms): 1 to 715 s each on 8 vCPUs (AMD EPYC, AMD EPYC 9755, Intel Xeon).", "search for forms and paths on the learned potential PET-MAD, 3 runs (150 to 151 atoms): 16 to 4,241 s each on 16 vCPUs (AMD EPYC, AMD EPYC 9755, Intel Xeon).", "r²SCAN relaxations of forms, paths and saddles in the DFT code, 17 runs (150 to 151 atoms): 446 to 13,530 s each on 16 vCPUs (AMD EPYC, Intel Xeon).", "force constants on the learned potential PET-MAD, from which DFT's optimiser starts (150 atoms): 46 s on 8 vCPUs (AMD EPYC 9755).", "r²SCAN relaxations of forms, paths and saddles in the DFT code, 8 runs (150 to 151 atoms): 15 to 59 s each on one H100.", "r²SCAN single point, with a search for lower electronic states, in the DFT code, 17 runs (128 to 151 atoms): 33 to 75 s each on one H100.", "PBEsol stresses of the perfect crystal, for its lattice, in the DFT code (1 atoms): 5 s on 16 vCPUs (AMD EPYC).", "PBEsol single point, with a search for lower electronic states, in the DFT code, 6 runs (129 to 151 atoms): 29 to 43 s each on one H100.", "RPBE stresses of the perfect crystal, for its lattice, in the DFT code (1 atoms): 4 s on 16 vCPUs (AMD EPYC).", "RPBE single point, with a search for lower electronic states, in the DFT code, 5 runs (129 to 151 atoms): 20 to 33 s each on one H100.", "r²SCAN single point, with a search for lower electronic states, in the DFT code, 2 runs (128 to 150 atoms): 411 to 965 s each on 16 vCPUs (AMD EPYC 9R45, Intel Xeon).", "PBEsol single point, with a search for lower electronic states, in the DFT code, 3 runs (128 to 150 atoms): 219 to 945 s each on 16 vCPUs (AMD EPYC, Intel Xeon, Intel Xeon 6975P-C).", "RPBE single point, with a search for lower electronic states, in the DFT code, 4 runs (128 to 150 atoms): 174 to 1,164 s each on 16 vCPUs (AMD EPYC, AMD EPYC 9755, Intel Xeon).", "r²SCAN relaxations of forms, paths and saddles in the DFT code, 4 runs (128 to 129 atoms): 801 to 2,592 s each on 8 vCPUs (AMD EPYC 9755, Intel Xeon)."]}